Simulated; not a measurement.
{"series": "Adsorption of H2S and the thiols, RSH, on fluorinated α-Al₂O₃(0001), with 15.3 bridging F per nm², beyond DFT", "what_changes": "the group R", "about": "These values are gathered from the members' own records, and the series may have further members that aren't given here. A pair of members is compared in the methods that have both. The methods disagree on it if two put it in opposite orders, each by more than any stated margin, and it's otherwise too close to tell if one is within that margin. Signs are counted likewise. A percentage is null where the mean size is within the margin. Agreement between methods doesn't show that they're right.", "quantities": [{"quantity": "adsorption energy, in eV", "methods_and_checks": ["Plane-wave PAW DFT, with one adsorbate in a periodic slab's cell. A learned potential proposed the poses, r²SCAN+rVV10 relaxed the best, and the other functionals took its lowest structure, which they relaxed again on metals and left as it was elsewhere, so another form may be lower in them. Each value is for the lowest structure found in which the adsorbate stays whole, counted from the clean slab and the free adsorbate, and is negative for binding. A member that reacted in every start, or in effect in its lowest structure, is missing. Reactions weren't searched for and no barrier was calculated, so a member with no remark on a lower product may be only metastable too. Members can also differ in their cell, as each one's coverage shows, and unlike surfaces in their slab's thickness and in how fully they're ended. The methods beyond DFT are single points on r²SCAN+rVV10's structures. The RPA takes the whole slab and PBEsol's orbitals, and rSE adds renormalised single excitations. A CCSD(T)-corrected value is RPA+rSE's on the slab, or failing that r²SCAN+rVV10's, plus CCSD(T)'s difference from it on a capped cluster."], "members": [{"member": "H2S", "note": "0.7 per nm²; no bond to the surface; in r²SCAN+rVV10 its class is unchecked against measurements; in RPA+rSE its class is unchecked against measurements", "RPA+rSE": -0.13, "RPA": -0.1, "r²SCAN+rVV10": -0.15, "rev-vdW-DF2": -0.14, "RPBE-D3": -0.17, "HSE06-D3": -0.2, "ωB97M-V": -0.16}, {"member": "EtSH", "note": "0.7 per nm²; no bond to the surface; in r²SCAN+rVV10 its class is unchecked against measurements; in RPA+rSE its class is unchecked against measurements", "RPA+rSE": -0.24, "RPA": -0.18, "r²SCAN+rVV10": -0.28, "rev-vdW-DF2": -0.25, "RPBE-D3": -0.3, "HSE06-D3": -0.35, "ωB97M-V": -0.3}], "agreement": {"margin": 0.05, "all methods": {"on_each_member's_sign": {"agree": 2, "disagree": 0}, "on_each_pair's_order": {"agree": 1, "disagree": 0}}, "RPA against RPA+rSE": {"on_each_member's_sign": {"agree": 2, "disagree": 0}, "on_each_pair's_order": {"agree": 1, "disagree": 0}, "mean_difference": 0.045, "mean_absolute_difference_as_percent_of_the_mean_size": 24.3, "mean_absolute_difference_in_changes_between_members_as_percent_of_their_mean_size": 27.3}, "r²SCAN+rVV10 against RPA+rSE": {"on_each_member's_sign": {"agree": 2, "disagree": 0}, "on_each_pair's_order": {"agree": 1, "disagree": 0}, "mean_difference": -0.03, "mean_absolute_difference_as_percent_of_the_mean_size": 16.2, "mean_absolute_difference_in_changes_between_members_as_percent_of_their_mean_size": 18.2}, "rev-vdW-DF2 against RPA+rSE": {"on_each_member's_sign": {"agree": 2, "disagree": 0}, "on_each_pair's_order": {"agree": 1, "disagree": 0}, "mean_difference": -0.01, "mean_absolute_difference_as_percent_of_the_mean_size": 5.4, "mean_absolute_difference_in_changes_between_members_as_percent_of_their_mean_size": 0.0}, "RPBE-D3 against RPA+rSE": {"on_each_member's_sign": {"agree": 2, "disagree": 0}, "on_each_pair's_order": {"agree": 1, "disagree": 0}, "mean_difference": -0.05, "mean_absolute_difference_as_percent_of_the_mean_size": 27.0, "mean_absolute_difference_in_changes_between_members_as_percent_of_their_mean_size": 18.2}, "HSE06-D3 against RPA+rSE": {"on_each_member's_sign": {"agree": 2, "disagree": 0}, "on_each_pair's_order": {"agree": 1, "disagree": 0}, "mean_difference": -0.09, "mean_absolute_difference_as_percent_of_the_mean_size": 48.6, "mean_absolute_difference_in_changes_between_members_as_percent_of_their_mean_size": 36.4}, "ωB97M-V against RPA+rSE": {"on_each_member's_sign": {"agree": 2, "disagree": 0}, "on_each_pair's_order": {"agree": 1, "disagree": 0}, "mean_difference": -0.045, "mean_absolute_difference_as_percent_of_the_mean_size": 24.3, "mean_absolute_difference_in_changes_between_members_as_percent_of_their_mean_size": 27.3}}}]}